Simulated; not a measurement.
{"formula": "RaGd2PdO5", "space_group": "P4/mbm", "property": "Bader charges", "method": {"name": "r²SCAN, with Bader's analysis of the density", "program": "our DFT code", "known_error": "In our tests on over 100 crystals, our DFT code's and VASP's mean charges of an element differed by 0.01 e in the median, and by about 0.3 e at most, in perchlorates, where our DFT code's match a calculation with all the electrons."}, "notes": ["Sites are numbered by element in the order of the structure's list, and are given only where an element's atoms differ by 0.05 e or more.", "A Bader charge is not an oxidation state: in a salt it's usually smaller, and in an alloy it also counts how the atoms share the space.", "Our own script averages the atoms' charges, and gives any maximum of the density on a bond between two like atoms of a non-metal or metalloid to those atoms.", "The values leave out spin–orbit coupling.", "The remaining notes are on the crystal's structure and ground state.", "Nearly all the compounds of Ra from which the hull is built are copies of like elements' compounds, so a missing competing phase is likelier than usual.", "The gap in r²SCAN is typically 20 to 30% too narrow, by our tests.", "r²SCAN can choose the wrong magnetic order, or give one to a crystal that really has none."], "structure": {"cell": {"a": 6.651, "c": 5.924}, "sites": [["Ra", "2a", 0, 0, 0], ["Gd", "4h", 0.1739, 0.6739, 0.5], ["Pd", "2d", 0, 0.5, 0], ["O", "2b", 0, 0, 0.5], ["O", "8k", 0.3608, 0.8608, 0.2575]], "relaxed_in": "r²SCAN", "starting_structure": "a guess, made by putting other elements into another crystal's structure, with its cell estimated from like compounds, by learned potentials and a fit to DFT's volumes"}, "values": {"mean_charges_e": {"Ra": 1.57, "Gd": 2.11, "Pd": 0.73, "O": -1.3}, "charges_of_unlike_sites_e": {"O1": -1.43, "O2": -1.27}, "mean_basin_volumes_Å3": {"Ra": 24.8, "Gd": 13.9, "Pd": 16.1, "O": 12.5}}, "ground_state": {"method": "r²SCAN", "program": "our DFT code", "energy_above_hull_meV_per_atom": 0, "magnetic_order": "antiferromagnetic"}, "run_times": {"this_property": ["Our DFT code, r²SCAN single point with Bader charges (18 atoms, 144 k-points, spin-polarised): 22 s on 16 vCPUs (AMD EPYC)."]}}